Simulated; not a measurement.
{"material": "Fm-3m Pt(111) on Cmc2₁ Mg₂PN₃(100)", "family": "metals on semiconductors and insulators", "design": {"substrate": "Mg2PN3", "film": "Pt", "fit": 1}, "method": "One abrupt interface between two stoichiometric slabs in vacuum, at 0 K, with the film strained to the substrate. Indices are on the axes of each space group's standard setting. Each crystal was relaxed beforehand in r²SCAN+rVV10 in VASP. The learned potential PET-MAD ranked its faces and endings, and with D3 chose the arrangement, and but for magnetic metals and some other magnets set the film's thinning and inner displacements and each slab's far face, which DFT holds as they are. r²SCAN+rVV10 in our DFT code (PAW, 480 eV, dipole correction) relaxed up to 6 Å on each side of the interface, and the same atoms of each slab alone, for up to three pairs of endings. The values are those of the pair with the highest work of separation less the cost of its two cuts, which is the potential's less what the bare slabs gain in DFT. Band edges are those of the unstrained bulk crystals in HSE06, plus any spin–orbit shift from r²SCAN in VASP, lined up by the atoms' potentials in each slab's middle, and followed to the interface along any field there.", "check_against_measurements": {"summary": "The barriers were compared with published measurements on 249 pairs, whatever face was measured and with a pair's two barriers related by its measured gap, and were 0.45 eV off for electrons and 0.53 for holes (root mean square), with the largest misses on wide gaps. Their differences between two substrates under one metal beat predicting none, though for electrons only narrowly without the gaps of over 5 eV, but those between two metals on one substrate didn't: they were 0.44 eV off against 0.38, though 70% of those measured at 0.2 eV or more had the right sign. The works were compared with those of 62 pairs, mostly from liquid drops on ceramics or glass and then raised by 28% (the median by which the solid metals' calculated surface energies exceed their liquids' measured surface tensions), and were 0.76 J/m² too high on average, most of all on nitrides, SiC and diamond, and their differences were worse than predicting none (1.04 against 0.54 J/m²). The dipole is unchecked. Where two metals' barriers were calculated to differ by 0.65 eV or more, the measured difference was typically a third of that, so a ranking of metals is the calculation's, and may not hold in real contacts. The 25 electron barriers that were calculated at 0.6 eV or less, with 1.5 eV or more for holes, were 0.5 eV too low on average. About a fifth of the library was added after this comparison: most of its magnets, ordered alloys and semimetals, every crystal of over 24 atoms, and those with Pr, Nd or a noble gas. Eleven electron barriers with those metals, seven of them Cr's, were then 0.77 eV off, or 0.43 without Cr on BN, which was 2.2 eV too low. Three more were stopped unfinished.", "properties": {"electron barrier": {"bar": "missed, with an error in a change of substrate of 0.63 eV, against a bar of 0.40 and 1.31 for predicting no change", "least_change_taken_as_resolved": "0.65 eV"}, "hole barrier": {"bar": "missed, with an error in a change of substrate of 0.80 eV, against a bar of 0.40 and 1.71 for predicting no change", "least_change_taken_as_resolved": "0.8 eV"}}, "failed": {"a barrier's change between two metals on one substrate": "an error of 0.44 eV, against a bar of 0.40 and 0.38 for predicting no change", "work of separation": "an error in a change of 1.04 J/m², against a bar of 0.45 and 0.54 for predicting no change"}}, "known_limit": "Against measurements of liquid metals on crystals with a gap, this method's works of separation did worse than predicting no change. They are those of ideal, clean faces, and can be many times the measured ones, above all on diamond, SiC and nitrides.", "warnings": ["Nothing tests how far the two crystals would react in time, or whether this interface could be grown. Other faces, endings or oxygen contents can give very different values."], "substrate": {"formula": "Mg2PN3", "space_group": "Cmc2_1", "lattice_lengths_A": [9.699, 5.637, 4.687], "face": "(100)", "cells_in_the_ending": 1, "outer_planes_before_relaxing": "Mg₂N₂, P₂N₂ at 1.6 Å, Mg₂N₂ at 3.1 Å", "on_the_relaxed_bare_face": "each element's outermost atom lies at a depth of 0.0 Å for Mg, 0.1 Å for N and 1.5 Å for P", "hse06_gap_eV": 5.15, "r2scan_rvv10_gap_without_spin_orbit_coupling_eV": 4.32, "spin_orbit_coupling_included": false, "bare_ionisation_energy_eV": 4.45, "bare_electron_affinity_eV": -0.7}, "film": {"formula": "Pt", "space_group": "Fm-3m", "lattice_lengths_A": [3.935, 3.935, 3.935], "face": "(111)", "cells_in_the_ending": 1, "outer_planes_before_relaxing": "Pt, Pt at 2.3 Å", "note": "The lattice lengths are the unstrained crystal's, and the bare levels the strained film's.", "bare_work_function_eV": 5.87}, "fit": "4 cells of Pt(111) on 1 of Mg₂PN₃(100), with [1-21] along [001], in 26.4 Å² and 72 atoms; the film is strained by +1.3% and −2.8% in the plane and +1.1% along its normal", "values": {"electron_barrier_eV": 3.38, "hole_barrier_eV": 1.77, "work_of_separation_J_per_m2": 1.97, "shortest_distance_across_A": 2.23, "interface_dipole_eV": 3.19}, "standard_errors": {}, "definitions": {"electron_barrier_eV": "The substrate's conduction edge less the Fermi level.", "hole_barrier_eV": "The Fermi level less the substrate's valence edge.", "work_of_separation_J_per_m2": "The energy to part the interface into two relaxed slabs, with the film still strained.", "shortest_distance_across_A": "The shortest distance between an atom of the substrate and one of the film.", "interface_dipole_eV": "How far joining raises the film's levels against the substrate's, from where a common vacuum level puts them."}, "search": ["the learned potential PET-MAD, with D3's dispersion, relaxed 32 placings, and has a work of separation of 2.03 J/m² for this one", "Mg₂PN₃ ends, before relaxing and in one cell of its face, in Mg₂N₂, P₂N₂ at 1.6 Å, Mg₂N₂ at 3.1 Å"], "other_endings": [], "bonding": "shortest distance across 2.23 Å (Pt–N, the film's atom first); contacts within 1.17 times their covalent radii and 0.7 Å of both atoms' shortest: Pt–N 7.6 per nm² at 2.23 Å, Pt–Mg 15.1 per nm² at 2.57–2.67 Å", "structure": {"cell_A": [[4.687, 0.0, 0.0], [0.0, 5.637, 0.0], [0.0, 0.0, 44.8]], "symbols": "Mg Mg N N P P N N N N Mg Mg Mg Mg N N P P N N N N Mg Mg Mg Mg N N P P N N N N Mg Mg Mg Mg N N P P N N N N Mg Mg Pt Pt Pt Pt Pt Pt Pt Pt Pt Pt Pt Pt Pt Pt Pt Pt Pt Pt Pt Pt Pt Pt Pt Pt", "substrate_atoms": 48, "positions_from_the_learned_potential_A": [[2.38, 1.9, 6.78], [0.04, 3.74, 6.78], [4.47, 1.73, 6.88], [2.13, 3.91, 6.88], [2.45, 4.71, 8.25], [0.1, 0.93, 8.25], [4.11, 5.02, 8.27], [1.77, 0.61, 8.27], [2.11, 3.92, 9.64], [4.46, 1.71, 9.64], [4.68, 3.76, 9.87], [2.33, 1.88, 9.87], [2.34, 4.7, 11.54], [4.68, 0.94, 11.54], [4.45, 4.53, 11.76], [2.11, 1.11, 11.76], [2.44, 1.91, 13.13], [0.1, 3.73, 13.13], [4.11, 2.2, 13.13], [1.76, 3.44, 13.13], [2.11, 1.11, 14.49], [4.45, 4.53, 14.49], [4.68, 0.94, 14.71], [2.34, 4.7, 14.71], [2.34, 1.88, 16.39], [4.68, 3.75, 16.39], [4.45, 1.71, 16.61], [2.11, 3.93, 16.61], [2.44, 4.72, 17.98], [0.1, 0.91, 17.98], [4.11, 5.02, 17.98], [1.76, 0.62, 17.98], [2.11, 3.93, 19.34], [4.45, 1.71, 19.34], [4.68, 3.76, 19.56], [2.34, 1.88, 19.56], [2.34, 4.7, 21.24], [4.68, 0.94, 21.25], [4.45, 4.53, 21.45], [2.11, 1.11, 21.45], [2.45, 1.9, 22.82], [0.1, 3.74, 22.81], [4.1, 2.22, 22.81], [1.75, 3.43, 22.81], [2.07, 1.0, 24.1], [4.42, 4.64, 24.1], [4.68, 1.01, 24.38], [2.33, 4.63, 24.38], [2.96, 4.94, 38.02], [3.73, 3.53, 35.71], [2.16, 0.71, 33.44], [2.9, 4.96, 31.13], [3.74, 3.55, 28.95], [2.29, 3.5, 26.69], [2.96, 2.12, 38.02], [3.73, 0.71, 35.71], [2.16, 3.53, 33.44], [2.92, 2.11, 31.18], [3.67, 0.68, 28.75], [2.33, 0.84, 26.31], [0.62, 0.71, 38.02], [1.39, 4.94, 35.71], [4.51, 2.12, 33.44], [0.56, 0.7, 31.13], [1.32, 4.98, 28.75], [4.67, 4.82, 26.32], [0.62, 3.53, 38.02], [1.39, 2.12, 35.71], [4.51, 4.94, 33.44], [0.58, 3.54, 31.18], [1.4, 2.11, 28.95], [4.64, 2.15, 26.69]], "relaxed_positions_A": [[2.38, 1.9, 6.78], [0.04, 3.74, 6.78], [4.47, 1.73, 6.88], [2.13, 3.91, 6.88], [2.45, 4.71, 8.25], [0.1, 0.93, 8.25], [4.11, 5.02, 8.27], [1.77, 0.61, 8.27], [2.11, 3.92, 9.64], [4.46, 1.71, 9.64], [4.68, 3.76, 9.87], [2.33, 1.88, 9.87], [2.34, 4.7, 11.54], [4.68, 0.94, 11.54], [4.45, 4.53, 11.76], [2.11, 1.11, 11.76], [2.44, 1.91, 13.13], [0.1, 3.73, 13.13], [4.11, 2.2, 13.13], [1.76, 3.44, 13.13], [2.11, 1.11, 14.49], [4.45, 4.53, 14.49], [4.68, 0.94, 14.71], [2.34, 4.7, 14.71], [2.34, 1.88, 16.39], [4.68, 3.75, 16.39], [4.45, 1.71, 16.61], [2.11, 3.93, 16.61], [2.44, 4.72, 17.98], [0.1, 0.91, 17.98], [4.11, 5.02, 17.98], [1.76, 0.62, 17.98], [2.11, 3.93, 19.34], [4.45, 1.71, 19.34], [4.68, 3.75, 19.56], [2.33, 1.88, 19.56], [2.33, 4.7, 21.25], [4.67, 0.94, 21.25], [4.45, 4.53, 21.46], [2.11, 1.11, 21.46], [2.44, 1.9, 22.83], [0.1, 3.74, 22.83], [4.09, 2.22, 22.83], [1.75, 3.42, 22.83], [2.07, 0.99, 24.12], [4.42, 4.65, 24.11], [4.68, 1.02, 24.39], [2.34, 4.62, 24.39], [2.95, 4.94, 38.01], [3.73, 3.53, 35.69], [2.15, 0.71, 33.42], [2.9, 4.97, 31.12], [3.76, 3.53, 28.96], [2.3, 3.5, 26.71], [2.95, 2.12, 38.01], [3.73, 0.71, 35.69], [2.15, 3.53, 33.42], [2.95, 2.11, 31.18], [3.67, 0.67, 28.74], [2.34, 0.84, 26.32], [0.61, 0.71, 38.01], [1.38, 4.94, 35.69], [4.5, 2.12, 33.42], [0.56, 0.68, 31.12], [1.33, 4.98, 28.74], [4.68, 4.81, 26.32], [0.61, 3.53, 38.01], [1.38, 2.12, 35.69], [4.5, 4.94, 33.42], [0.61, 3.54, 31.18], [1.41, 2.11, 28.96], [4.64, 2.14, 26.71]], "largest_force_eV_per_A": 0.029}, "run_times": ["structure search with the learned potential PET-MAD and D3 (72 atoms): 134 s on 16 vCPUs (Intel Xeon).", "r²SCAN+rVV10 potentials and edges of a bulk crystal in our DFT code (12 atoms): 14 s on 16 vCPUs (Intel Xeon).", "HSE06 band edges of a bulk crystal in our DFT code (12 atoms): 14 s on 16 vCPUs (AMD EPYC).", "r²SCAN+rVV10 relaxation of a slab in our DFT code, 3 runs (24 to 72 atoms): 29 to 137 s each on 16 vCPUs (AMD EPYC, Intel Xeon).", "r²SCAN+rVV10 single point of a slab in our DFT code, 3 runs (24 to 72 atoms): 38 to 135 s each on 16 vCPUs (AMD EPYC)."]}